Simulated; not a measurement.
{"title": "Br dissolved in Mo₃Al, between its sites and at its vacancies", "series": ["Br in intermetallic compounds, at vacancies", "Br in intermetallic compounds, between the sites", "Light impurities in Mo₃Al, at Al vacancies", "Light impurities in Mo₃Al, at Mo vacancies", "Light impurities in Mo₃Al, between the sites"], "method": "Plane-wave PAW DFT in VASP 6.6.1, in a neutral periodic cell of the ideal crystal, of fixed size, with no spin–orbit coupling. The supercells have no spin, though PBEsol tested the guest's main structures for a moment. The learned potentials PET-MAD-S 1.6 and PET-OMat-S 1.0 proposed structures and shaped the optimiser's steps, and give none of the values. r²SCAN relaxed them with quicker settings: a coarse 2×2×2 k-mesh, a smearing of 0.2 eV, a cutoff of 400 eV, and softer PAW datasets, some with fewer semicore shells. Those also gave the guest's force constants, by central differences with the host held still. Its final energies are single points at 500 eV, with the recommended or harder datasets, on a 4×4×4 mesh in the coarse mesh's density (Harris's energy), extrapolated from a smearing of 0.1 eV to none. For those each structure was given any symmetry that it had within 0.1 Å, and stretched to those datasets' lattice, which was relaxed at 800 eV. r²SCAN+rVV10, PBEsol and RPBE gave single points at those structures on the coarse mesh, stretched to each one's own lattice (for r²SCAN+rVV10 only to first order, by the pressure), and take r²SCAN's correction for the mesh and its force constants. Each relaxed its own gases and elements.", "search": "Each potential relaxed the guest from starts all over the crystal and within 2.8 Å of each vacancy, and shook the lowest forms. Forms with a neighbour of another element in the vacancy, and the guest at that neighbour's site, were also sought. r²SCAN screened the unlike low ones by single points, and relaxed the likeliest. A lower form can be missed, and the guest meets no other defect or guest. Twenty random cases were searched again, harder and from another seed but with the same potentials. They gave no lower interstitial, and one trap that was 0.04 eV lower. ", "definitions": "A solution energy is that of putting one guest atom in the crystal, in the lowest form found, and is positive where that costs energy. It's static unless it has the zero-point energies, of the guest and the gas alone. At a vacancy the guest may take the empty site or lie beside it, and the removed atom joins its own pure element (face-centred cubic Al; body-centred cubic Mo), so those energies are lower in a crystal that is poor in that element, and the sites are not for one equilibrium. A binding energy is that gained when an interstitial guest meets a vacancy that is already there. A solubility is the guests per host atom in equilibrium with 1 bar of each named gas, for an ideal gas and guests that don't meet. Above about −2 it only says how far the guest's activity must fall for the solution to be dilute, and any compound that the guest forms with the host would cap it. Values at a temperature count the guest's own harmonic vibrations and its equivalent places, but not the host's vibrations, expansion, melting or changes of phase, which can be worth a decade or two. A relaxation volume is the defect's swelling of the crystal at a fixed shape: the rise in the cell's pressure times its volume, over the bulk modulus for an even scaling of the perfect crystal. A free crystal's can differ much where the crystal is anisotropic or its atoms shift under pressure, and a small one even in sign. The strain energy is roughly what the even swelling would release, and hasn't been taken off.", "known_errors": "We found no sound measurement for this sort of guest and host, so these values are unchecked. In tests, a still finer mesh moved solution and binding energies by up to 0.07 eV (6%) in eight cases, harder datasets at 600 eV by up to 0.04 eV (1%) in six, and a self-consistent density moved five solution energies by up to 0.03 eV (1%). Seventeen metals' vacancies were within 3% of a second program's. The fine mesh's own correction can be 0.6 eV (20 to 60%), so the other methods, which borrow it, aren't wholly independent. The cell's size wasn't tested. Relaxation volumes come from the coarse mesh, and were up to 12% off for five interstitials, and probably about 20% for copper's vacancy, though one doubtful test gave 50%.", "doubts": ["Some of these results are doubtful; see the notes after them."], "host": {"name": "Mo₃Al", "structure": "Cr₃Si type (A15)", "space_group": "Pm-3n (223)", "r²SCAN lattice constants, Å": [4.952, 4.952, 4.952], "r²SCAN bulk modulus, under a uniform stretch with no relaxation, GPa": 235, "supercell": "128 sites, about 14 Å or more from their images", "formation energy, eV per atom": {"r²SCAN": -0.26, "r²SCAN+rVV10": -0.25, "PBEsol": -0.24, "RPBE": -0.24}, "r²SCAN mean Bader charges, e": {"Mo": -0.4, "Al": 1.19}}, "forms": {"as an interstitial": {"solution energy, eV": {"from Br₂ gas": {"static": {"r²SCAN": 8.76, "r²SCAN+rVV10": 8.65, "PBEsol": 8.25, "RPBE": 8.59}, "with zero-point energies": {"r²SCAN": 8.79, "r²SCAN+rVV10": 8.69, "PBEsol": 8.28, "RPBE": 8.63}}, "from HBr, leaving H₂": {"static": {"r²SCAN": 9.3, "r²SCAN+rVV10": 9.18, "PBEsol": 8.78, "RPBE": 9.07}, "with zero-point energies": {"r²SCAN": 9.32, "r²SCAN+rVV10": 9.2, "PBEsol": 8.79, "RPBE": 9.09}}}, "agreement": "r²SCAN, r²SCAN+rVV10, PBEsol and RPBE put the static solution energy from Br₂ gas from 8.25 to 8.76 eV, a spread of 6% of r²SCAN's value.", "log₁₀ of the solubility in this form": {"under Br₂": {"100 °C": {"r²SCAN": -123.9, "r²SCAN+rVV10": -122.4, "PBEsol": -117.0, "RPBE": -121.7}, "400 °C": {"r²SCAN": -70.9, "r²SCAN+rVV10": -70.1, "PBEsol": -67.1, "RPBE": -69.7}, "800 °C": {"r²SCAN": -46.3, "r²SCAN+rVV10": -45.8, "PBEsol": -43.9, "RPBE": -45.6}}, "under HBr and H₂": {"100 °C": {"r²SCAN": -131.5, "r²SCAN+rVV10": -130.0, "PBEsol": -124.5, "RPBE": -128.5}, "400 °C": {"r²SCAN": -75.4, "r²SCAN+rVV10": -74.5, "PBEsol": -71.5, "RPBE": -73.7}, "800 °C": {"r²SCAN": -49.3, "r²SCAN+rVV10": -48.7, "PBEsol": -46.8, "RPBE": -48.2}}}, "r²SCAN's lowest form": {"form": "The guest lies 1.75 Å from the nearest site, which is one of Mo.", "guest's nearest atoms' distances, Å": {"Mo": [2.29, 2.29, 2.29], "Al": [2.42, 2.42]}, "guest's Bader charge, e": -1.07, "guest's Bader volume, Å³": 16.9, "quanta of the guest's vibrations, meV": [20, 37, 37], "relaxation volume, Å³": 26.5, "strain energy of the fixed cell, eV": 0.27, "atoms around the guest (x y z from it, Å)": "Mo 0.00 -1.62 -1.62; Mo 1.62 0.00 1.62; Mo -1.62 1.62 0.00; Al -1.39 -1.39 1.39; Al 1.39 1.39 -1.39; Mo 1.28 -2.51 1.22; Mo -2.51 -1.22 -1.28; Mo -1.22 1.28 2.51; Mo -1.28 1.22 -2.51; Mo 1.22 2.51 1.28; Mo 2.51 -1.28 -1.22"}}, "at the Al vacancy": {"lone vacancy's formation energy, eV": {"r²SCAN": 3.8, "r²SCAN+rVV10": 3.88, "PBEsol": 3.75, "RPBE": 3.52}, "solution energy, with the making of the vacancy, eV": {"from Br₂ gas": {"static": {"r²SCAN": 4.76, "r²SCAN+rVV10": 4.53, "PBEsol": 4.13, "RPBE": 4.87}, "with zero-point energies": {"r²SCAN": 4.78, "r²SCAN+rVV10": 4.54, "PBEsol": 4.14, "RPBE": 4.89}}, "from HBr, leaving H₂": {"static": {"r²SCAN": 5.3, "r²SCAN+rVV10": 5.06, "PBEsol": 4.66, "RPBE": 5.35}, "with zero-point energies": {"r²SCAN": 5.3, "r²SCAN+rVV10": 5.06, "PBEsol": 4.66, "RPBE": 5.35}}}, "binding energy, eV": {"static": {"r²SCAN": 7.8, "r²SCAN+rVV10": 8.0, "PBEsol": 7.86, "RPBE": 7.23}, "with zero-point energies": {"r²SCAN": 7.82, "r²SCAN+rVV10": 8.03, "PBEsol": 7.88, "RPBE": 7.26}}, "agreement": "r²SCAN, r²SCAN+rVV10, PBEsol and RPBE put the static binding energy from 7.23 to 8.00 eV, a spread of 10% of r²SCAN's value.", "log₁₀ of the vacancies per host atom that would trap half of the guests": {"100 °C": {"r²SCAN": -106.3, "r²SCAN+rVV10": -109.1, "PBEsol": -107.2, "RPBE": -98.7}, "400 °C": {"r²SCAN": -59.4, "r²SCAN+rVV10": -60.9, "PBEsol": -59.8, "RPBE": -55.1}, "800 °C": {"r²SCAN": -37.6, "r²SCAN+rVV10": -38.5, "PBEsol": -37.9, "RPBE": -34.9}}, "in r²SCAN": {"form": "The guest is on a site of Al, 0.0 Å from its centre.", "guest's nearest atoms' distances, Å": {"Mo": [2.81, 2.81, 2.81, 2.81, 2.81, 2.81, 2.81, 2.81, 2.81, 2.81, 2.81, 2.81]}, "guest's Bader charge, e": -0.78, "guest's Bader volume, Å³": 17.2, "quanta of the guest's vibrations, meV": [14, 14, 14], "relaxation volume, Å³": 2.9, "strain energy of the fixed cell, eV": 0.0, "atoms around the guest (x y z from it, Å)": "Mo 1.25 0.00 2.52; Mo -2.52 1.25 0.00; Mo 0.00 -2.52 -1.25; Mo -2.52 -1.25 0.00; Mo -1.25 0.00 2.52; Mo 0.00 -2.52 1.25; Mo 0.00 2.52 -1.25; Mo 1.25 0.00 -2.52; Mo 2.52 1.25 0.00; Mo 0.00 2.52 1.25; Mo 2.52 -1.25 0.00; Mo -1.25 0.00 -2.52"}}, "at the Mo vacancy": {"lone vacancy's formation energy, eV": {"r²SCAN": 3.36, "r²SCAN+rVV10": 3.47, "PBEsol": 3.35, "RPBE": 3.05}, "solution energy, with the making of the vacancy, eV": {"from Br₂ gas": {"static": {"r²SCAN": 4.57, "r²SCAN+rVV10": 4.39, "PBEsol": 3.95, "RPBE": 4.57}, "with zero-point energies": {"r²SCAN": 4.59, "r²SCAN+rVV10": 4.41, "PBEsol": 3.97, "RPBE": 4.59}}, "from HBr, leaving H₂": {"static": {"r²SCAN": 5.11, "r²SCAN+rVV10": 4.92, "PBEsol": 4.48, "RPBE": 5.05}, "with zero-point energies": {"r²SCAN": 5.11, "r²SCAN+rVV10": 4.92, "PBEsol": 4.48, "RPBE": 5.05}}}, "binding energy, eV": {"static": {"r²SCAN": 7.55, "r²SCAN+rVV10": 7.74, "PBEsol": 7.64, "RPBE": 7.07}, "with zero-point energies": {"r²SCAN": 7.57, "r²SCAN+rVV10": 7.75, "PBEsol": 7.66, "RPBE": 7.09}}, "agreement": "r²SCAN, r²SCAN+rVV10, PBEsol and RPBE put the static binding energy from 7.07 to 7.74 eV, a spread of 9% of r²SCAN's value.", "log₁₀ of the vacancies per host atom that would trap half of the guests": {"100 °C": {"r²SCAN": -103.3, "r²SCAN+rVV10": -105.8, "PBEsol": -104.5, "RPBE": -96.8}, "400 °C": {"r²SCAN": -57.8, "r²SCAN+rVV10": -59.2, "PBEsol": -58.5, "RPBE": -54.2}, "800 °C": {"r²SCAN": -36.7, "r²SCAN+rVV10": -37.6, "PBEsol": -37.1, "RPBE": -34.5}}, "in r²SCAN": {"form": "The guest is on a site of Mo, 0.58 Å from its centre.", "guest's nearest atoms' distances, Å": {"Al": [2.51, 2.87, 2.87, 3.25], "Mo": [2.53, 2.54, 2.64, 2.64, 2.9, 2.9]}, "guest's Bader charge, e": -0.89, "guest's Bader volume, Å³": 18.2, "quanta of the guest's vibrations, meV": [11, 23, 25], "relaxation volume, Å³": 5.9, "strain energy of the fixed cell, eV": 0.01, "atoms around the guest (x y z from it, Å)": "Al -1.37 0.00 -2.11; Mo 2.45 0.00 0.60; Mo -2.46 0.00 0.62; Mo 1.24 1.27 -1.95; Mo 1.24 -1.27 -1.95; Al 1.23 -2.52 0.62; Al 1.23 2.52 0.62; Mo -1.27 -2.52 -0.67; Mo -1.27 2.52 -0.67; Al -1.19 0.00 3.03; Mo -1.28 2.53 1.83; Mo -1.28 -2.53 1.83"}}}, "notes_on_the_results": {"doubts": ["The fixed cell holds 0.27 eV of strain with the lowest interstitial, and in a larger one its energy would probably be lower by half of that or more."]}, "run_times": ["a perfect crystal, relaxed in r²SCAN in VASP, 4 runs (1 to 8 atoms): 50 to 393 s each on 32 vCPUs (AMD EPYC, Intel Xeon).", "a perfect crystal, relaxed in PBEsol in VASP, 3 runs (1 to 8 atoms): 27 to 182 s each on 32 vCPUs (AMD EPYC).", "a perfect crystal, relaxed in RPBE in VASP, 3 runs (1 to 8 atoms): 27 to 259 s each on 32 vCPUs (AMD EPYC, Intel Xeon).", "a perfect crystal, relaxed in r²SCAN+rVV10 in VASP, 3 runs (1 to 8 atoms): 50 to 359 s each on 32 vCPUs (AMD EPYC, Intel Xeon).", "a reference gas, relaxed in r²SCAN in VASP, with its vibrations, 3 runs (2 atoms): 171 to 225 s each on 16 vCPUs (AMD EPYC).", "a reference gas, relaxed in PBEsol in VASP, with its vibrations, 3 runs (2 atoms): 78 to 195 s each on 16 vCPUs (AMD EPYC).", "a reference gas, relaxed in RPBE in VASP, with its vibrations, 3 runs (2 atoms): 80 to 177 s each on 16 vCPUs (AMD EPYC).", "a reference gas, relaxed in r²SCAN+rVV10 in VASP, with its vibrations, 3 runs (2 atoms): 389 to 766 s each on 16 vCPUs (AMD EPYC).", "single points in r²SCAN and r²SCAN+rVV10 in VASP, with Bader charges by critic2, and r²SCAN's levels on the fine mesh, 7 runs (127 to 129 atoms): 3,051 to 9,696 s each on 32 vCPUs (AMD EPYC, Intel Xeon).", "a PBEsol single point in VASP, on the coarse mesh, 7 runs (127 to 129 atoms): 1,130 to 2,150 s each on 16 vCPUs (AMD EPYC, Intel Xeon).", "a RPBE single point in VASP, on the coarse mesh, 7 runs (127 to 129 atoms): 1,204 to 2,406 s each on 16 vCPUs (AMD EPYC, Intel Xeon).", "a search for forms and paths with the learned potential PET-MAD-S 1.6, which only proposes structures (129 atoms): 2,255 s on 8 vCPUs (AMD EPYC).", "a search for forms and paths with the learned potential PET-OMat-S 1.0, which only proposes structures (129 atoms): 668 s on 8 vCPUs (AMD EPYC).", "the choice of the next runs, with any further paths from the learned potential PET-MAD-S 1.6, 10 runs: 1 to 45 s each on 4 vCPUs (AMD EPYC, Intel Xeon).", "a r²SCAN single point in VASP, to screen a proposed structure, 24 runs (127 to 129 atoms): 1,155 to 7,467 s each on 16 vCPUs (AMD EPYC, Intel Xeon).", "a r²SCAN relaxation in VASP, with the guest's force constants, 5 runs (128 to 129 atoms): 4,855 to 11,764 s each on 32 vCPUs (AMD EPYC).", "a r²SCAN search for a saddle in VASP, with the guest's force constants and a descent to its ends, 2 runs (129 atoms): 7,032 to 16,378 s each on 32 vCPUs (Intel Xeon).", "a search for a saddle in VASP, with no result as it passed its time limit: 69,004 s on 32 vCPUs (AMD EPYC).", "PBEsol single points in VASP, with and without spin, 4 runs (128 to 129 atoms): 3,361 to 4,190 s each on 16 vCPUs (AMD EPYC, Intel Xeon).", "a search for single sites' forms with the learned potential PET-MAD-S 1.6, which only proposes structures, 2 runs (127 atoms): 250 to 539 s each on 4 vCPUs (AMD EPYC).", "a search for single sites' forms with the learned potential PET-OMat-S 1.0, which only proposes structures, 2 runs (127 atoms): 155 to 179 s each on 4 vCPUs (AMD EPYC).", "a r²SCAN relaxation in VASP, 2 runs (127 atoms): 3,130 to 4,053 s each on 32 vCPUs (AMD EPYC, Intel Xeon).", "a search for the guest's forms at a vacancy with the learned potential PET-MAD-S 1.6, which only proposes structures, 4 runs (128 atoms): 265 to 912 s each on 8 vCPUs (AMD EPYC, Intel Xeon).", "a search for the guest's forms at a vacancy with the learned potential PET-OMat-S 1.0, which only proposes structures, 2 runs (128 atoms): 130 to 184 s each on 8 vCPUs (AMD EPYC)."]}